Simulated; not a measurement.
{"formula": "Y3MgAlS7", "space_group": "P6_3", "property": "Raman spectrum", "method": {"name": "harmonic modes at Γ, from force constants, Born charges and Raman tensors by perturbation theory in r²SCAN, with Placzek's formula for a powder's areas at 532 nm and 300 K, off resonance", "program": "The DFT code, with our own scripts for the modes, their symmetries and their areas", "known_error": "In our tests on 40 insulators, half of 110 measured Raman lines were met within 1.4%, and nine in ten within 7%; the line of largest area was the one that is measured strongest in 8 of 10 crystals (whose spectra we took from memory), and no efficiency was set against a measured one."}, "notes": ["Strongest means of largest area. Widths aren't calculated, and a narrow line may stand taller.", "Only a few kinds of bond are examined in naming a mode's motion, so it may also stretch others.", "Stability away from Γ wasn't calculated.", "The remaining notes are on the crystal's structure and ground state.", "The gap in r²SCAN is typically 20 to 30% too narrow, by our tests."], "values": {"lines_allowed_by_symmetry": 34, "strongest_line_cm-1": 119, "strongest_line_percent_of_area": 19, "strongest_line_efficiency_1e-9_per_cm_per_sr": 200, "total_efficiency_1e-9_per_cm_per_sr": 1100, "lines": [{"frequency_cm-1": 64, "symmetry": "A", "area_percent_of_strongest": 2, "kinetic_energy_and_motion": "Y 83%, S 17%"}, {"frequency_cm-1": 91, "symmetry": "E2", "area_percent_of_strongest": 1, "kinetic_energy_and_motion": "Y 81%, S 19%"}, {"frequency_cm-1": 100, "symmetry": "E1", "area_percent_of_strongest": 2, "kinetic_energy_and_motion": "Y 89%"}, {"frequency_cm-1": 112, "symmetry": "E2", "area_percent_of_strongest": 2, "kinetic_energy_and_motion": "Y 77%, S 19%"}, {"frequency_cm-1": 114, "symmetry": "E1", "area_percent_of_strongest": 17, "kinetic_energy_and_motion": "Y 78%"}, {"frequency_cm-1": 119, "symmetry": "A", "area_percent_of_strongest": 100, "kinetic_energy_and_motion": "S 64%, Mg 20%"}, {"frequency_cm-1": 120, "symmetry": "E2", "area_percent_of_strongest": 9, "kinetic_energy_and_motion": "Y 71%, S 21%"}, {"frequency_cm-1": 147, "symmetry": "E1", "area_percent_of_strongest": 44, "kinetic_energy_and_motion": "S 63%, Al 24%"}, {"frequency_cm-1": 156, "symmetry": "E2", "area_percent_of_strongest": 10, "kinetic_energy_and_motion": "S 48%, Al 27%, Y 24%"}, {"frequency_cm-1": 170, "symmetry": "E1", "area_percent_of_strongest": 41, "kinetic_energy_and_motion": "S 55%, Y 37%"}, {"frequency_cm-1": 175, "symmetry": "A", "area_percent_of_strongest": 10, "kinetic_energy_and_motion": "S 66%, Y 26%"}, {"frequency_cm-1": 186, "symmetry": "E2", "area_percent_of_strongest": 2, "kinetic_energy_and_motion": "S 77%, Mg 20%"}, {"frequency_cm-1": 186, "symmetry": "A", "area_percent_of_strongest": 18, "kinetic_energy_and_motion": "S 58%, Y 32%"}, {"frequency_cm-1": 204, "symmetry": "A", "area_percent_of_strongest": 1, "kinetic_energy_and_motion": "S 49%, Y 44%"}, {"frequency_cm-1": 208, "symmetry": "E1", "area_percent_of_strongest": 8, "kinetic_energy_and_motion": "S 80%, Y 20%"}, {"frequency_cm-1": 211, "symmetry": "E2", "area_percent_of_strongest": 4, "kinetic_energy_and_motion": "S 77%, Y 19%"}, {"frequency_cm-1": 223, "symmetry": "E1", "area_percent_of_strongest": 19, "kinetic_energy_and_motion": "S 91%; bends AlS₄ groups"}, {"frequency_cm-1": 224, "symmetry": "A", "area_percent_of_strongest": 4, "kinetic_energy_and_motion": "S 59%, Y 41%"}, {"frequency_cm-1": 225, "symmetry": "E2", "area_percent_of_strongest": 20, "kinetic_energy_and_motion": "S 80%, Mg 16%"}, {"frequency_cm-1": 242, "symmetry": "E1", "area_percent_of_strongest": 25, "kinetic_energy_and_motion": "S 95%"}, {"frequency_cm-1": 242, "symmetry": "E2", "area_percent_of_strongest": 1, "kinetic_energy_and_motion": "S 88%"}, {"frequency_cm-1": 256, "symmetry": "E2", "area_percent_of_strongest": 2, "kinetic_energy_and_motion": "S 69%, Mg 25%"}, {"frequency_cm-1": 257, "symmetry": "E1", "area_percent_of_strongest": 6, "kinetic_energy_and_motion": "S 81%"}, {"frequency_cm-1": 257, "symmetry": "A", "area_percent_of_strongest": 11, "kinetic_energy_and_motion": "Mg 60%, S 37%; stretches Mg–S"}, {"frequency_cm-1": 274, "symmetry": "A", "area_percent_of_strongest": 23, "kinetic_energy_and_motion": "S 81%, Al 18%; bends AlS₄ groups"}, {"frequency_cm-1": 276, "symmetry": "E2", "area_percent_of_strongest": 5, "kinetic_energy_and_motion": "S 89%"}, {"frequency_cm-1": 279, "symmetry": "E1", "area_percent_of_strongest": 9, "kinetic_energy_and_motion": "S 86%"}, {"frequency_cm-1": 291, "symmetry": "E2", "area_percent_of_strongest": 2, "kinetic_energy_and_motion": "S 70%, Mg 27%; stretches Mg–S"}, {"frequency_cm-1": 304, "symmetry": "A", "area_percent_of_strongest": 31, "kinetic_energy_and_motion": "S 89%"}, {"frequency_cm-1": 348, "symmetry": "E1", "area_percent_of_strongest": 6, "kinetic_energy_and_motion": "Mg 54%, S 39%; stretches Mg–S"}, {"frequency_cm-1": 361, "symmetry": "A", "area_percent_of_strongest": 60, "kinetic_energy_and_motion": "S 99%; stretches Al–S symmetrically"}, {"frequency_cm-1": 437, "symmetry": "E1", "area_percent_of_strongest": 1, "kinetic_energy_and_motion": "Al 55%, S 44%; stretches Al–S antisymmetrically"}, {"frequency_cm-1": 453, "symmetry": "E2", "area_percent_of_strongest": 9, "kinetic_energy_and_motion": "Al 56%, S 43%; stretches Al–S antisymmetrically"}, {"frequency_cm-1": 474, "symmetry": "A", "area_percent_of_strongest": 10, "kinetic_energy_and_motion": "Al 60%, S 40%; stretches Al–S antisymmetrically"}], "optical_modes_by_where_symmetry_allows_them": {"Raman": "12E2", "Raman and infrared": "11A + 11E1", "neither Raman nor infrared": "12B"}, "mean_electronic_permittivity": 6.06}, "structure": {"cell": {"a": 9.7, "c": 6.163}, "sites": [["Y", "6c", 0.1521, 0.3811, 0], ["Mg", "2a", 0, 0, 0.3305], ["Al", "2b", "1/3", "2/3", 0.4237], ["S", "2b", "1/3", "2/3", 0.7867], ["S", "6c", 0.0937, 0.5734, 0.2677], ["S", "6c", 0.1054, 0.2428, 0.5907]], "relaxed_in": "r²SCAN", "starting_structure": "a guess, made by putting other elements into another crystal's structure, and relaxing or resizing it with learned potentials"}, "ground_state": {"method": "r²SCAN", "program": "dft", "energy_above_hull_meV_per_atom": 18, "magnetic_order": "none"}, "notes_on_the_results": {"notes": ["In the vibration at 119 cm⁻¹, with the largest move of an atom taken as 0.1 Å, the first-order changes of length include −0.01 to +0.03 Å for Mg–S (2.52 to 2.60 Å long, and changing most at 2.60) and −0.07 to +0.07 Å for Y–S (2.75 to 3.00 Å long, and changing most at 2.96).", "For the three strongest lines, the sites with at least 15% of the kinetic energy are: S3 (52%) and Mg (20%) in the A line at 119 cm⁻¹; S2 (65%) and S1 (34%) in the A line at 361 cm⁻¹; S2 (38%), Al (24%) and S3 (23%) in the E1 line at 147 cm⁻¹. An element's sites are numbered in the structure's order.", "Polar modes are given at their transverse frequencies, with only the Raman area that is scattered within about 15 cm⁻¹ of those. Their longitudinal and oblique waves scatter at other frequencies, up to 499 cm⁻¹, and are left out of the lines, the total and the shares."]}, "run_times": {"this_property": ["r²SCAN DFPT Γ-point phonons, permittivity and Born charges with their ground state (24 atoms, 36 k-points, further k-points of its own for the field's response): 2.3 min on 16 vCPUs (Intel Xeon).", "r²SCAN DFPT Raman tensors and χ⁽²⁾ with their ground state (24 atoms, 12 k-points, 36-point k-mesh for the density and further k-points of its own for the field's response): 1.7 min on 16 vCPUs (Intel Xeon).", "Together these used 64 vCPU-minutes."]}}